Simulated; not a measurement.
{"subject": "Segregation of O to the Σ11 (113)[1-10] symmetric tilt boundary of Ag (fcc)", "series": ["Guests at the Σ11 (113)[1-10] symmetric tilt boundary of Ag (fcc), in which the guest changes", "O at the grain boundaries of Ag (fcc), in which the boundary changes", "O at the Σ11 (113)[1-10] symmetric tilt boundary of fcc metals, in which the host changes"], "method": "Plane-wave PAW r²SCAN, at a cutoff of 540 eV, with no spin–orbit coupling, zero-point energy or entropy. The periodic cell has 110 sites and one guest for every 0.70 nm² of the boundary, 8.7 Å from its images. Its size is fixed, and its second boundary, whose atoms are held, is 13.8 Å away. The learned potential PET-MAD proposed forms at the boundary from 46 starts. r²SCAN relaxed 7 of those forms, mostly the likeliest to be lowest. The perfect crystal, in a cell of 108 sites, was searched likewise. The starts had the guest both on sites and in holes, and an atom that it replaces goes to the perfect crystal. A guest beside a vacancy wasn't tried, and a large one may lie lower there. Relaxations ran to 0.015 eV/Å, looser than the program's default, on 6 k-points with a Gaussian smearing of 0.25 eV. Each energy is a single point on 30 k-points, at a smearing of 0.15 eV, with a search for lower electronic states, extrapolated to no smearing. In those the program solves a few k-points and interpolates to the rest, which isn't its default, and the search's trials take a coarser mesh. The other cells' meshes are about as dense. The other methods are such single points on r²SCAN's lowest structures, scaled to their own volume of Ag: PBEsol (510 eV, lengths × 0.9869) and RPBE (510 eV, lengths × 1.0255). Neighbours are an element's atoms up to 1.25 times as far as its nearest. A segregation energy is a form's energy less that of the guest's lowest form in the perfect crystal, so a negative one means that the boundary binds it. Whether the guest would dissolve or precipitate isn't tested.", "known_errors": "In our tests on 14 cases in metals, twice the area moved the lowest segregation energy by 0.04 eV on average (6% of the mean size, and at most 0.20 eV), and the change in the work of separation by 0.05 eV on average (5% of the mean size, and at most 0.39 eV). Harder searches on other potentials found a form over 0.05 eV lower, in the bulk or at the boundary, in none of 40 random cases, and on the faces in 1 of 40.", "lab_check": "This sort missed its lab check, of segregation energies in metals. Differences between guests' enthalpies in one metal were off by 0.43 eV, or 139% of their measured size. The median of three of our higher-energy boundaries stood for a polycrystal. Ours is the lowest site's energy at 0 K, while a measurement is made hot, and averages over many sites.", "clean_boundary": {"method": "r²SCAN", "crystal": "fcc", "sigma": 11, "disorientation_deg": 50.48, "energy_J_m2": 0.181, "excess_volume_A": 0.16, "work_of_separation_J_m2": 1.95, "roomiest_hole_radius_A": 2.21, "roomiest_hole_radius_in_the_bulk_A": 2.05, "repeat_in_coincidence_cells": 1, "found_by": "A search of 4,305 trials on interatomic potentials, ranked by the learned PET-MAD, varied the grains' slide, the boundary's number of atoms and its repeat, at the crystal's composition. r²SCAN relaxed the lowest candidates, and this is the lowest of those that ended soundly, or the simplest that ties with it."}, "in_the_perfect_crystal": [{"form": "interstitial", "r²SCAN": {"nearest_site_of_the_clean_cell_A": 2.05, "guest_to_neighbours_A": {"Ag": [2.24, 2.24, 2.25, 2.25, 2.25, 2.25]}, "guest_Voronoi_volume_A3": 11.3, "largest_move_of_the_host_A": 0.2, "guest_Bader_charge_e": -1.06}}, {"form": "in place of Ag", "r²SCAN": {"site_without_the_guest": {"neighbours": "12 Ag at a mean 2.90 Å", "Voronoi_volume_A3": 17.3}, "guest_off_that_site_A": 1.07, "guest_to_neighbours_A": {"Ag": [2.29, 2.3, 2.3, 2.3]}, "guest_Voronoi_volume_A3": 15.9, "largest_move_of_the_host_A": 0.04, "guest_Bader_charge_e": -0.98, "above_the_lowest_eV": 0.38}}], "at_the_boundary": [{"form": "interstitial, on the plane", "such_places_per_nm2": 7.16, "r²SCAN": {"nearest_site_of_the_clean_cell_A": 2.17, "guest_to_neighbours_A": {"Ag": [2.32, 2.32, 2.33, 2.33, 2.34, 2.34, 2.82, 2.86]}, "guest_Voronoi_volume_A3": 11.9, "largest_move_of_the_host_A": 0.15, "guest_Bader_charge_e": -1.04, "segregation_energy_eV": -0.47}}, {"form": "interstitial, on the plane", "such_places_per_nm2": 7.16, "r²SCAN": {"nearest_site_of_the_clean_cell_A": 1.84, "guest_to_neighbours_A": {"Ag": [2.21, 2.21, 2.21, 2.21, 2.21]}, "guest_Voronoi_volume_A3": 12.8, "largest_move_of_the_host_A": 0.38, "guest_Bader_charge_e": -1.03, "segregation_energy_eV": -0.25}}, {"form": "interstitial, 1.7 Å from the plane", "such_places_per_nm2": 14.31, "r²SCAN": {"nearest_site_of_the_clean_cell_A": 1.94, "guest_to_neighbours_A": {"Ag": [2.22, 2.23, 2.23, 2.28, 2.28, 2.37]}, "guest_Voronoi_volume_A3": 11.7, "largest_move_of_the_host_A": 0.29, "guest_Bader_charge_e": -1.05, "segregation_energy_eV": -0.04}}, {"form": "interstitial, 3.2 Å from the plane", "such_places_per_nm2": 14.31, "r²SCAN": {"nearest_site_of_the_clean_cell_A": 2.01, "guest_to_neighbours_A": {"Ag": [2.23, 2.24, 2.24, 2.24, 2.26, 2.26]}, "guest_Voronoi_volume_A3": 11.3, "largest_move_of_the_host_A": 0.23, "guest_Bader_charge_e": -1.06, "segregation_energy_eV": 0.06}}, {"form": "interstitial, 0.5 Å from the plane", "such_places_per_nm2": 14.31, "r²SCAN": {"nearest_site_of_the_clean_cell_A": 1.65, "guest_to_neighbours_A": {"Ag": [2.14, 2.14, 2.16, 2.29, 2.43]}, "guest_Voronoi_volume_A3": 13.3, "largest_move_of_the_host_A": 0.49, "guest_Bader_charge_e": -1.03, "segregation_energy_eV": 0.17}}, {"form": "interstitial, 1.4 Å from the plane", "such_places_per_nm2": 14.31, "r²SCAN": {"nearest_site_of_the_clean_cell_A": 1.66, "guest_to_neighbours_A": {"Ag": [2.11, 2.12, 2.15, 2.15]}, "guest_Voronoi_volume_A3": 14.1, "largest_move_of_the_host_A": 0.45, "guest_Bader_charge_e": -1.02, "segregation_energy_eV": 0.21}}], "lowest_form": {"segregation_energy_eV": {"r²SCAN": -0.47, "PBEsol": -0.63, "RPBE": -0.4}, "agreement": "The methods agree on the sign. In r²SCAN, PBEsol and RPBE the boundary binds the guest. They span 0.23 eV, or 37% of the largest."}, "cohesion": {"method": "The cell is parted at the weakest cut that was found for the clean boundary (others may be as weak) by 13 Å of vacuum, with a dipole correction, and relaxed. The change in the work of separation is the guest's energy on the faces less that in its lowest form at the boundary (Rice and Wang's measure), so a positive one strengthens it and a negative one embrittles it. This is ideal brittle parting, with no plasticity, and it matters only as far as the guest gathers there. r²SCAN relaxed 3 of the potential's forms on the faces.", "lab_check": "This sort passed its lab check, of the sign of a guest's effect on cohesion in metals. Most of those measurements are loose, and the size of the change is unchecked.", "with_the_guest_in_its_lowest_form_on_or_just_under_either_face": {"form": "added, 0.2 Å beyond the outermost plane of a face", "r²SCAN": {"guest_to_neighbours_A": {"Ag": [2.19, 2.19, 2.29, 2.29]}, "largest_move_of_the_host_A": 0.1, "guest_Bader_charge_e": -1.0, "change_in_work_function_eV": 0.25, "segregation_energy_eV": -0.88}, "change_in_work_of_separation_eV_per_guest": {"r²SCAN": -0.41, "PBEsol": -0.58, "RPBE": -0.44}, "at_this_coverage": {"r²SCAN": {"J_m2": -0.09, "percent_of_the_clean_work": -4.8}}, "agreement": "The methods agree on the sign. In r²SCAN, PBEsol and RPBE it lowers the work of separation of the boundary. They span 0.17 eV, or 29% of the largest."}, "with_the_guest_left_where_that_cut_finds_it": "the same form"}, "structure": {"about": "The lowest form at the boundary, relaxed in r²SCAN, in Å, from the guest outwards. The boundary is normal to z.", "cell": [[7.257, 4.814, 0.0], [-7.257, 4.814, 0.0], [0.0, 0.0, 27.546]], "atoms": "O 0.00 0.00 0.00; Ag 1.53 1.73 -0.03; Ag -1.53 1.73 -0.03; Ag -1.52 -1.06 1.41; Ag 1.52 -1.06 1.41; Ag 1.52 -1.05 -1.44; Ag -1.52 -1.05 -1.44; Ag 0.00 1.19 2.55; Ag 0.00 1.20 -2.60; Ag 0.00 -3.28 -0.02; Ag -2.91 1.19 2.52; Ag 2.91 1.19 2.52; Ag 0.00 3.80 1.37; Ag 2.91 1.20 -2.56; Ag -2.91 1.20 -2.56; Ag 0.00 3.80 -1.41; Ag 0.00 -1.45 3.82; Ag 0.00 -1.44 -3.86; Ag 4.38 1.59 -0.02; Ag -4.38 1.59 -0.02; Ag -1.45 -3.64 2.53; Ag 1.45 -3.64 2.53; Ag 1.45 -3.63 -2.57; Ag -1.45 -3.63 -2.57; Ag -4.36 -1.00 1.36; Ag 4.36 -1.00 1.36; Ag 4.36 -1.00 -1.40; Ag -4.36 -1.00 -1.40; Ag -2.91 -1.44 3.82; Ag 2.91 -1.44 3.82; Ag 2.90 -1.44 -3.86; Ag -2.91 -1.44 -3.86; Ag -1.45 0.75 5.01; Ag 1.45 0.75 5.01; Ag -1.45 3.36 3.82; Ag 1.45 3.36 3.82; Ag 1.45 0.76 -5.06; Ag -1.46 0.76 -5.06; Ag 1.45 3.37 -3.86; Ag -1.45 3.37 -3.86; Ag 0.00 -4.07 5.02; Ag 0.00 -4.06 -5.06; Ag 4.36 0.75 5.02; Ag -4.36 0.75 5.02; Ag -1.45 -1.88 6.28; Ag 1.45 -1.88 6.28; Ag 4.36 0.76 -5.06; Ag -4.36 0.76 -5.06; Ag 1.45 -1.88 -6.32; Ag -1.45 -1.88 -6.32; Ag 0.00 2.93 6.28; Ag 0.00 2.94 -6.33; Ag 0.00 0.31 7.48; Ag 0.00 0.31 -7.53; Ag -4.35 -1.88 6.28; Ag 4.35 -1.88 6.28; Ag 4.35 -1.88 -6.32; Ag -4.35 -1.88 -6.32; Ag -2.90 0.31 7.48; Ag 2.90 0.31 7.48; Ag 2.90 0.31 -7.53; Ag -2.90 0.31 -7.53; Ag 0.00 -2.33 8.75; Ag 0.00 -2.32 -8.79; Ag 1.45 2.49 8.75; Ag -1.45 2.49 8.75; Ag 1.45 2.49 -8.79; Ag -1.45 2.49 -8.79; Ag -5.81 0.31 7.49; Ag 5.81 0.31 7.49; Ag -2.90 -2.33 8.75; Ag 2.90 -2.33 8.75; Ag 5.81 0.31 -7.53; Ag -5.81 0.31 -7.53; Ag 2.90 -2.32 -8.79; Ag -2.90 -2.32 -8.79; Ag 1.45 -0.13 9.94; Ag -1.45 -0.13 9.94; Ag -1.45 -0.13 -9.98; Ag 1.45 -0.13 -9.98; Ag 4.35 -0.13 9.94; Ag -4.35 -0.13 9.94; Ag 4.35 -0.13 -9.98; Ag -4.35 -0.13 -9.98; Ag 0.00 4.68 9.94; Ag 0.00 4.69 -9.99; Ag 0.00 2.05 11.23; Ag 0.00 2.05 -11.28; Ag 1.45 -2.76 11.24; Ag -1.45 -2.76 11.24; Ag 1.45 -2.76 -11.28; Ag -1.45 -2.76 -11.28; Ag -2.90 2.05 11.24; Ag 2.90 2.05 11.24; Ag 2.90 2.05 -11.28; Ag -2.90 2.05 -11.28; Ag 0.00 -0.56 12.38; Ag 0.00 -0.56 -12.43; Ag 2.90 -0.56 12.38; Ag -2.90 -0.56 12.38; Ag 2.90 -0.56 -12.43; Ag -2.90 -0.56 -12.43; Ag 5.81 -0.56 12.38; Ag -5.81 -0.56 12.38; Ag 5.81 -0.56 -12.43; Ag -5.81 -0.56 -12.43; Ag 1.45 1.64 13.75; Ag -1.45 1.63 13.75; Ag 0.00 -3.18 13.75; Ag 4.35 1.63 13.75; Ag -4.35 1.63 13.75"}, "run_times": ["relaxations with the learned potential PET-MAD, which propose the guest's sites, 4 runs (108 to 110 atoms): 68 to 200 s each on 16 vCPUs (AMD EPYC, Intel Xeon).", "r²SCAN relaxation, 4 runs (108 to 109 atoms): 99 to 548 s each on 8 vCPUs (AMD EPYC, Intel Xeon).", "r²SCAN single point, with a search for lower electronic states, in the DFT code, 4 runs (108 to 110 atoms): 234 to 565 s each on 16 vCPUs (AMD EPYC).", "PBEsol stresses of the perfect crystal, for its lattice, in the DFT code (1 atoms): 7 s on 16 vCPUs (AMD EPYC).", "PBEsol single point, with a search for lower electronic states, in the DFT code, 2 runs (108 to 109 atoms): 270 to 424 s each on 16 vCPUs (Intel Xeon).", "RPBE stresses of the perfect crystal, for its lattice, in the DFT code (1 atoms): 5 s on 16 vCPUs (AMD EPYC).", "RPBE single point, with a search for lower electronic states, in the DFT code, 2 runs (108 to 109 atoms): 133 to 249 s each on 16 vCPUs (AMD EPYC, Intel Xeon).", "r²SCAN relaxation, 9 runs (110 to 111 atoms): 103 to 537 s each on 16 vCPUs (AMD EPYC, Intel Xeon, Intel Xeon 6975P-C).", "r²SCAN relaxation, 7 runs (109 to 111 atoms): 12 to 24 s each on one H100.", "r²SCAN single point, with a search for lower electronic states, in the DFT code, 8 runs (110 to 111 atoms): 42 to 70 s each on one H100.", "PBEsol single point, with a search for lower electronic states, in the DFT code, 4 runs (110 to 111 atoms): 23 to 33 s each on one H100.", "RPBE single point, with a search for lower electronic states, in the DFT code, 4 runs (110 to 111 atoms): 24 to 35 s each on one H100."]}